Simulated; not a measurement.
{"formula": "BaNi2S3", "space_group": "P4_12_12", "property": "Bader charges", "method": {"name": "r²SCAN, with Bader's analysis of the density", "program": "our DFT code", "known_error": "In our tests on over 100 crystals, our DFT code's and VASP's mean charges of an element differed by 0.01 e in the median, and by about 0.3 e at most, in perchlorates, where our DFT code's match a calculation with all the electrons."}, "notes": ["Sites are numbered by element in the order of the structure's list, and are given only where an element's atoms differ by 0.05 e or more.", "A Bader charge is not an oxidation state: in a salt it's usually smaller, and in an alloy it also counts how the atoms share the space.", "Our own script averages the atoms' charges, and gives any maximum of the density on a bond between two like atoms of a non-metal or metalloid to those atoms."], "structure": {"cell": {"a": 6.503, "c": 11.927}, "sites": [["Ba", "4a", 0.1742, 0.1742, 0], ["Ni", "8b", 0.0096, 0.2522, 0.3749], ["S", "4a", 0.7407, 0.7407, 0], ["S", "8b", 0.1697, 0.2586, 0.7396]], "relaxed_in": "r²SCAN", "starting_structure": "a guess, made by putting other elements into another crystal's structure, and relaxing or resizing it with learned potentials"}, "values": {"mean_charges_e": {"Ba": 1.48, "Ni": 0.5, "S": -0.82}, "charges_of_unlike_sites_e": {"S1": -0.6, "S2": -0.94}, "mean_basin_volumes_Å3": {"Ba": 27.0, "Ni": 13.7, "S": 23.9}}, "ground_state": {"method": "r²SCAN", "program": "our DFT code", "energy_above_hull_meV_per_atom": 36, "magnetic_order": "none"}, "notes_on_the_results": {"notes": ["The remaining notes are on the crystal's structure and ground state.", "At its size, the gap in r²SCAN is typically 20 to 40% too narrow, by our tests, and can be under half the real one."]}, "run_times": {"this_property": ["Our DFT code, r²SCAN single point with Bader charges (24 atoms, 72 k-points): 36 s on 4 vCPUs (AMD EPYC)."]}}